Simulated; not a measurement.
{"formula": "Ba3MgGe2O8", "space_group": "P-3", "property": "effective masses", "method": {"name": "r²SCAN without spin–orbit coupling or phonons, as the bare bands' conductivity masses, averaged over each edge's carriers at 300 K", "program": "The DFT code and BoltzTraP2 26.3.1", "known_error": "We have no test on bands as narrow as its holes', whose masses depend strongly on the functional, and whose real carriers often hop as small polarons, while in our tests the electrons' masses of 12 semiconductors were 8% off HSE06's."}, "notes": ["A carrier's mass is the harmonic mean over directions.", "The distance to the next band is the least at one k-point, among the states within 0.1 eV of the edge.", "Coordinates of k are in the reciprocal axes of the conventional cell.", "The remaining notes are on the crystal's structure and ground state.", "The gap in r²SCAN is typically 20 to 30% too narrow, by our tests."], "structure": {"cell": {"a": 9.929, "c": 7.373}, "sites": [["Ba", "1a", 0, 0, 0], ["Ba", "2d", "1/3", "2/3", 0.0035], ["Ba", "6g", 0.0022, 0.3342, 0.6679], ["Mg", "1b", 0, 0, 0.5], ["Mg", "2d", "1/3", "2/3", 0.5148], ["Ge", "6g", 0.008, 0.3374, 0.2316], ["O", "6g", 0.0015, 0.8323, 0.677], ["O", "6g", 0.056, 0.3592, 0.0046], ["O", "6g", 0.162, 0.4964, 0.3491], ["O", "6g", 0.1633, 0.665, 0.699]], "relaxed_in": "r²SCAN", "starting_structure": "a guess, made by putting other elements into another crystal's structure, and relaxing or resizing it with learned potentials"}, "values": {"electron_mass_mₑ": 0.42, "electron_masses_by_direction_mₑ": {"in the ab plane": 0.41, "along c": 0.42}, "electron_density_of_states_mass_mₑ": 0.41, "effective_density_of_conduction_states_at_300_K_per_cm3": 6.5e+18, "conduction_bottom_at": "Γ", "distance_to_the_next_conduction_band_eV": 0.91, "hole_mass_mₑ": 6.1, "hole_masses_by_direction_mₑ": {"in the ab plane": 15, "along c": 2.8}, "hole_density_of_states_mass_mₑ": 6.8, "effective_density_of_valence_states_at_300_K_per_cm3": 4.5e+20, "valence_top_at": "near k = (0.64, −0.34, 0.05)", "distance_to_the_next_valence_band_eV": 0.02}, "ground_state": {"method": "r²SCAN", "program": "dft", "energy_above_hull_meV_per_atom": 6, "magnetic_order": "none"}, "run_times": {"this_property": ["r²SCAN single point with band energies, 6 runs (42 atoms, 18 k-points): from 9 s (bands at 20 k-points) to 3.0 min (bands at 320 k-points) on 16 vCPUs, summing to 8.2 min.", "r²SCAN single point with band energies (42 atoms, 18 k-points, bands at 1 k-point): 59 s on 4 vCPUs (Intel Xeon).", "BoltzTraP2, band interpolation and Boltzmann transport (42 atoms, 16 bands, 241 irreducible k-points): 9 s on 4 vCPUs (AMD EPYC).", "Together these used 2.3 vCPU-hours."]}}